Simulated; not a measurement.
{"property": "ideal shear strength", "host": "InP", "host_structure": "zinc-blende", "load": "shear on (1 1 1) along [1 1 -2]", "guest": "C on 1 of 8 P sites", "cell": "In8P7C", "series": ["The ideal strength of zinc-blende InP in shear on (1 1 1) along [1 1 -2], with a guest on 1 of 8 P sites", "The ideal strength of zinc-blende InP in shear on (1 1 1) along [1 1 -2], by its share of C on P sites"], "definition": "The crystal's (1 1 1) planes, whose normal is z, are sheared evenly towards [1 1 -2], which is x, with its atoms and the other five stresses relaxed. The guests form an ordered, neutral superlattice, whether or not so much would dissolve. Its planes of guests can set the peak, so a random solution's strength may be quite different. The ideal strength is the first peak of the true stress against the engineering strain, along a path that keeps the cell's periodicity and the symmetry that the load leaves. It is an upper bound for a crystal with no defects, and real ones usually fail far below it.", "method": "r²SCAN, PBEsol and RPBE each relaxed the crystal and followed its own path, in VASP 6.6.1 (a patched build), in a cell of 16 atoms with 216 k-points and Gaussian smearing of 0.1 eV. All values are from plane waves to 600 eV and the PAW datasets In_d_GW, P_h and C_GW_new. Stresses were corrected for the basis's Pulay stress. An optimiser of ours relaxed whatever the load's symmetry leaves free, until what was left should change the stress by about 1% or 0.02 GPa, though a point, even the peak, can be some 6% high where the crystal is about to give way. The highest point was then nudged, within that symmetry, and relaxed again more tightly. A fall of under 2% or 0.1 GPa isn't counted as a peak. The peak is the highest calculated point, so its strain can be off by half a step, and its stress can be about 2% low. HSE06 is a single point at r²SCAN's peak, on 8 k-points. Its stress is the slope of its energy along that path, with r²SCAN's change to the finer mesh added, so it only estimates its own peak. The runs had no spin, and at the highest stress a start from parallel moments found no lower state. With no load, the cell was also relaxed from a shake, which found nothing over 0.015 eV lower. It was then relaxed with each unlike bond of the guest pulled open by 1 Å, which found nothing over 0.01 eV lower. The pure host's path, on its own usual k-mesh, was tested near its highest stress, and further back if it was unstable there. The test took the phonons by finite displacements (Phonopy), at the 16 wavevectors of a supercell of 32 atoms with 48 k-points, and long waves in every direction from the elastic constants under that stress. It misses instabilities at other wavevectors, and any that has healed by that strain. Wavevectors are in the conventional cell's reciprocal vectors. Gaps are those on the k-mesh. There is no spin–orbit coupling, zero-point motion or temperature.", "known_errors": "Values of this sort haven't been checked against measurements. In a sample of cases, a finer k-mesh with less smearing moved most peaks by under 1%, but several metals' by up to 7%. Where a curve pauses, the mesh can also decide whether that pause counts as the first peak, and so change the value severalfold. Single points in a second code, our DFT code, on the same structures gave most peak stresses within 2%, and all over 1 GPa within 6%. Where PBEsol's peak was estimated in the same way as HSE06's, as a test, it missed that functional's own by 1% at the median, but by over 10% in a few cases. With free carriers the first slope is less certain than the peak. On the finer mesh with less smearing it rose by 6% with B in Si, though it didn't move with Si in AlN.", "peak_stress_GPa": {"r2SCAN": 4.43, "PBEsol": 3.66, "RPBE": 4.06, "HSE06": 4.69}, "agreement": "The methods span 1.03 GPa, or 24% of their mean size.", "strain_at_the_peak_percent": {"r2SCAN": 36.8, "PBEsol": 31.5, "RPBE": 36.8}, "how_the_path_ends": {"r2SCAN, PBEsol and RPBE": "The stress passes through a smooth peak."}, "earlier_instability": "Whether a distortion that the path forbids sets in earlier wasn't tested. In r²SCAN, in the pure host, no tested phonon or long wave is clearly unstable at a strain of 31.5%, where the stress is 96% of its highest.", "pure_host_peak_stress_on_the_same_k_points_GPa": {"r2SCAN": 4.76, "PBEsol": 3.98, "RPBE": 4.41}, "change_from_the_pure_host_percent": {"r2SCAN": -6.8, "PBEsol": -7.9, "RPBE": -7.9}, "agreement_on_the_change": "The methods agree on the sign. They span 1.1 percentage points, or 15% of their mean size.", "unstrained_crystal": {"space_group": "F-43m (216)", "conventional_cell_to_which_the_indices_refer_as_a_mean_over_the_supercell": {"r2SCAN": {"a_ang": 5.8}, "PBEsol": {"a_ang": 5.77}, "RPBE": {"a_ang": 5.908}}, "volume_that_the_guest_adds_good_to_about_1_r2SCAN_ang3": -21.9, "structure_r2SCAN": {"cell_ang": [[-2.368, 4.101, 6.697], [-2.368, -4.101, 6.697], [4.736, 0.0, 6.697]], "atoms_ang": ["In 0.000 0.000 0.271", "In 2.113 0.000 3.258", "P 2.406 0.000 5.833", "In -1.056 -1.830 3.258", "P -1.203 -2.084 5.833", "In 1.168 -2.023 6.708", "P 1.203 -2.084 9.236", "In -1.056 1.830 3.258", "P -1.203 2.084 5.833", "In 1.168 2.023 6.708", "P 1.203 2.084 9.236", "In -2.336 0.000 6.708", "P -2.406 0.000 9.236", "In 0.000 0.000 10.012", "P 0.000 0.000 12.557", "C 0.000 0.000 2.511"]}}, "path_r2SCAN": {"columns": ["strain_percent", "stress_GPa", "energy_meV_per_atom", "volume_change_percent", "strain_along_z_percent", "the_In–P_bond_that_stretches_most_ang", "gap_eV"], "rows": ["0.0 | 0.0 | 0.0 | 0.0 | 0.0 | 2.591 | 0.0", "1.4 | 0.31 | 0.3 | 0.0 | 0.0 | 2.596 | 0.0", "3.5 | 0.77 | 2.1 | 0.0 | 0.0 | 2.602 | 0.0", "7.0 | 1.46 | 8.1 | -0.2 | -0.1 | 2.614 | 0.0", "10.5 | 2.09 | 17.7 | -0.4 | -0.2 | 2.627 | 0.0", "14.0 | 2.65 | 30.7 | -0.6 | -0.3 | 2.642 | 0.0", "17.5 | 3.12 | 46.7 | -1.0 | -0.5 | 2.657 | 0.0", "21.0 | 3.51 | 65.1 | -1.5 | -0.7 | 2.675 | 0.0", "24.5 | 3.83 | 85.7 | -2.1 | -0.9 | 2.694 | 0.0", "28.0 | 4.08 | 107.8 | -2.8 | -1.2 | 2.717 | 0.0", "31.5 | 4.28 | 131.2 | -3.5 | -1.5 | 2.745 | 0.0", "35.0 | 4.4 | 155.3 | -4.4 | -1.9 | 2.78 | 0.0", "36.8 | 4.43 | 167.6 | -4.9 | -2.0 | 2.81 | 0.0", "38.5 | 4.42 | 179.7 | -5.3 | -2.1 | 2.847 | 0.0"]}, "path_PBEsol_strain_percent_and_stress_GPa": "0.0 0.0; 1.4 0.29; 3.5 0.72; 7.0 1.37; 10.5 1.95; 14.0 2.46; 17.5 2.88; 21.0 3.22; 24.5 3.46; 28.0 3.62; 31.5 3.66; 33.2 3.61; 35.0 3.47", "path_RPBE_strain_percent_and_stress_GPa": "0.0 0.0; 1.4 0.29; 3.5 0.7; 7.0 1.35; 10.5 1.95; 14.0 2.47; 17.5 2.92; 21.0 3.29; 24.5 3.59; 28.0 3.82; 31.5 3.99; 35.0 4.06; 36.8 4.06; 37.6 4.06; 38.5 3.26", "at_the_highest_stress_r2SCAN": {"space_group": "Cm (8)", "stresses_xx_yy_zz_yz_xz_xy_GPa_tension_positive": [-0.01, -0.02, 0.0, 0.0, 4.43, 0.0], "bonds_in_the_cell_with_their_lengths_unstrained_and_here_ang": ["1 In–P: 2.59 to 2.81", "1 In–P: 2.59 to 2.79", "1 In–P: 2.54 to 2.65", "1 In–P: 2.54 to 2.64", "4 In–P: 2.59 to 2.66", "5 In–P: 2.53 to 2.57", "1 In–P: 2.53 to 2.56", "3 more sets", "6 In–P: 2.53 to 2.52", "4 In–P: 2.59 to 2.56", "2 In–C: 2.24 to 2.21"], "structure": {"cell_ang": [[0.284, 4.328, 6.564], [0.284, -4.328, 6.564], [6.817, 0.0, 6.564]], "atoms_ang": ["In 0.168 0.000 0.373", "In 3.048 0.000 3.133", "P 4.604 0.000 5.445", "In 0.098 -1.908 3.335", "P 1.153 -2.161 5.767", "In 3.622 -2.081 6.485", "P 4.451 -2.160 8.920", "In 0.098 1.908 3.335", "P 1.153 2.161 5.767", "In 3.622 2.081 6.485", "P 4.451 2.160 8.920", "In 0.310 0.000 6.757", "P 1.017 0.000 9.225", "In 3.510 0.000 9.825", "P 4.747 0.000 12.161", "C 0.866 0.000 2.528"]}}, "gaps_there_on_HSE06's_mesh_eV": {"HSE06": 0.0, "r2SCAN": 0.0}, "run_times": ["r²SCAN relaxation of the crystal, in VASP, 2 runs (2 atoms): 41 to 186 s each on 16 vCPUs (AMD EPYC, Intel Xeon).", "r²SCAN relaxations of the crystal with its guest, in VASP (16 atoms): 1,341 s on 32 vCPUs (AMD EPYC).", "r²SCAN relaxation of the crystal, in VASP (16 atoms): 6,852 s on 32 vCPUs (AMD EPYC).", "r²SCAN relaxations along the path, in VASP, 7 runs (16 atoms): 1,223 to 5,823 s each on 32 vCPUs (AMD EPYC, Intel Xeon).", "r²SCAN relaxations along the path, in VASP, 7 runs (2 atoms): 278 to 1,731 s each on 16 vCPUs (AMD EPYC, Intel Xeon).", "r²SCAN phonons and stiffness of the unstrained crystal, in VASP (32 atoms): 2,566 s on 32 vCPUs (AMD EPYC).", "r²SCAN phonons and stiffness of the strained crystal, in VASP (32 atoms): 9,819 s on 32 vCPUs (Intel Xeon).", "r²SCAN single point at the peak, and a trial of moments, in VASP (16 atoms): 963 s on 32 vCPUs (AMD EPYC).", "HSE06 single point at the peak, in VASP (16 atoms): 2,415 s on 32 vCPUs (AMD EPYC).", "r²SCAN single point at the peak, in VASP (16 atoms): 80 s on 32 vCPUs (AMD EPYC).", "PBEsol relaxation of the crystal, in VASP (16 atoms): 232 s on 32 vCPUs (AMD EPYC).", "PBEsol relaxations along the path, in VASP, 4 runs (16 atoms): 1,044 to 1,876 s each on 32 vCPUs (AMD EPYC).", "PBEsol relaxation of the crystal, in VASP (2 atoms): 33 s on 16 vCPUs (AMD EPYC).", "PBEsol relaxations along the path, in VASP (2 atoms): 707 s on 16 vCPUs (AMD EPYC).", "RPBE relaxation of the crystal, in VASP (16 atoms): 287 s on 32 vCPUs (AMD EPYC).", "RPBE relaxations along the path, in VASP, 6 runs (16 atoms): 965 to 1,529 s each on 32 vCPUs (AMD EPYC, Intel Xeon).", "RPBE relaxation of the crystal, in VASP (2 atoms): 25 s on 16 vCPUs (Intel Xeon).", "RPBE relaxations along the path, in VASP (2 atoms): 771 s on 16 vCPUs (AMD EPYC)."]}